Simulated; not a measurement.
{"material": "P2₁3 ZrOS(110) on R-3m CaCN₂(11-20)", "family": "junctions of semiconductors and insulators", "design": {"substrate": "CaCN2", "film": "ZrOS", "fit": 1}, "method": "One abrupt interface between two stoichiometric slabs in vacuum, at 0 K, with the film strained to the substrate. Each crystal was relaxed beforehand in r²SCAN+rVV10 in VASP. The learned potential PET-MAD ranked its faces and endings, and with D3 chose the arrangement, and but for a ferromagnet set the film's thinning and inner displacements and each slab's far face, which DFT holds as they are. r²SCAN+rVV10 in our DFT code (PAW, 480 eV, dipole correction) relaxed up to 6 Å on each side of the interface, and the same atoms of each slab alone, for up to three pairs of endings. The values are those of the pair with the highest work of separation less what its two cuts cost in the potential. Band edges are those of the unstrained bulk crystals in HSE06, plus any spin–orbit shift from r²SCAN in VASP, lined up by the atoms' potentials in each slab's middle, and followed to the interface along any field there.", "check_against_measurements": {"summary": "The valence offsets were compared with published measurements on 103 pairs, whatever face was measured, and the conduction offsets on 40, many of them derived from measured gaps. They were 0.91 and 0.93 eV off (root mean square). Half of the valence offsets were within 0.38 eV, but 19 missed by over 1 eV, and the worst by 3.9 eV. Sorted afterwards, those with a face that is said to be made neutral by a partly filled plane, or with a warning of a field, did no better than predicting no change, and those with a gap of over 6 eV were about 1.2 eV off. The work and the dipole are unchecked. About a fifth of the library was added after this comparison: most of its magnets, ordered alloys and semimetals, every crystal of over 24 atoms, and those with Pr, Nd or a noble gas.", "properties": {"valence offset": {"bar": "missed, with a mean error in a change of 0.92 eV, against a bar of 0.35 and 1.76 for predicting no change", "least_change_taken_as_resolved": "0.95 eV"}, "conduction offset": {"bar": "missed, with a mean error in a change of 0.70 eV, against a bar of 0.35 and 1.42 for predicting no change", "least_change_taken_as_resolved": "0.95 eV"}}}, "known_limit": "Our DFT code often warns that a k-mesh, which is shifted off Γ, lacks the crystal's symmetry. For 107 bulk crystals with that warning, the HSE06 gaps were within 0.1 eV of VASP's. Its effect on the slabs is untested.", "warnings": ["Nothing tests whether the two crystals would react, or whether this interface could be grown. Other faces, endings or oxygen contents can give very different values."], "caution": "Some of these results are doubtful; see the notes after them.", "substrate": {"formula": "CaCN2", "space_group": "R-3m", "lattice_lengths_A": [3.667, 3.667, 14.834], "face": "(11-20)", "cells_in_the_ending": 1, "outer_planes_before_relaxing": "CaCN₂, CaCN₂ at 1.8 Å", "hse06_gap_eV": 4.85, "spin_orbit_coupling_included": false, "bare_ionisation_energy_eV": 5.18, "bare_electron_affinity_eV": 0.32}, "film": {"formula": "ZrOS", "space_group": "P2_13", "lattice_lengths_A": [5.708, 5.708, 5.708], "face": "(110)", "cells_in_the_ending": 1, "outer_planes_before_relaxing": "S, ZrOS at 0.7 Å, ZrO at 1.3 Å, ZrO at 2.0 Å", "hse06_gap_eV": 3.48, "spin_orbit_coupling_included": true, "bare_ionisation_energy_eV": 7.04, "bare_electron_affinity_eV": 3.56}, "fit": "2 cells of ZrOS(110) on 3 of CaCN₂(11-20), with [1-1-1] along [4-40-1], in 94.2 Å² and 240 atoms; the film is strained by +3.2% and −0.9% in the plane and −0.9% along its normal", "values": {"valence_offset_eV": -0.25, "conduction_offset_eV": -1.62, "work_of_separation_J_per_m2": 1.19, "shortest_distance_across_A": 2.2, "interface_dipole_eV": 1.62, "alignment": "staggered (type II), with the lower conduction edge in ZrOS and the higher valence edge in CaCN₂"}, "standard_errors": {}, "definitions": {"valence_offset_eV": "The film's valence edge less the substrate's.", "conduction_offset_eV": "The film's conduction edge less the substrate's.", "work_of_separation_J_per_m2": "The energy to part the interface into two relaxed slabs, with the film still strained.", "shortest_distance_across_A": "The shortest distance between an atom of the substrate and one of the film.", "interface_dipole_eV": "How far joining raises the film's levels against the substrate's, from where a common vacuum level puts them."}, "search": ["the learned potential PET-MAD, with D3's dispersion, relaxed 32 placings, and has a work of separation of 1.18 J/m² for this one", "CaCN₂ ends, before relaxing and in one cell of its face, in CaCN₂, CaCN₂ at 1.8 Å", "ZrOS ends, before relaxing and in one cell of its face, in S, ZrOS at 0.7 Å, ZrO at 1.3 Å, ZrO at 2.0 Å"], "other_endings": [], "bonding": "shortest distance across 2.20 Å (Zr–N, the film's atom first); contacts within 1.17 times their covalent radii and 0.7 Å of both atoms' shortest: Zr–N 4.2 per nm² at 2.20–2.59 Å, O–Ca 2.1 per nm² at 2.42–2.65 Å, S–Ca 4.2 per nm² at 2.68–3.05 Å, Zr–C 3.2 per nm² at 2.86–2.92 Å", "structure": {"cell_A": [[-7.879, 5.839, 0.0], [-8.258, -5.839, 0.0], [0.0, 0.0, 50.4]], "symbols": "Ca C N N Ca C N N Ca C N N Ca C N N Ca C N N Ca C N N Ca C N N Ca C N N Ca C N N Ca C N N Ca C N N Ca C N N Ca C N N Ca C N N Ca C N N Ca C N N Ca C N N Ca C N N Ca C N N Ca C N N Ca C N N Ca C N N Ca C N N Ca C N N Ca C N N Ca C N N Ca C N N Ca C N N Ca C N N Ca C N N S Zr O S Zr O O Zr Zr O S S S Zr O S Zr O O Zr Zr O S S S Zr O S Zr O O Zr Zr O S S S Zr O S Zr O O Zr Zr O S S S Zr O S Zr O O Zr Zr O S S S Zr O S Zr O O Zr Zr O S S S Zr O S Zr O O Zr Zr O S S S Zr O S Zr O O Zr Zr O S S S Zr O S Zr O O Zr Zr O S S S Zr O S Zr O O Zr Zr O S S", "substrate_atoms": 120, "positions_from_the_learned_potential_A": [[-6.62, 2.93, 6.68], [-8.05, 0.01, 6.53], [-7.01, 0.66, 6.54], [-3.71, -0.65, 6.56], [-5.37, 0.0, 8.25], [-9.31, 2.92, 8.38], [-8.2, 3.42, 8.36], [-10.43, 2.42, 8.37], [-6.62, 2.92, 10.22], [-8.07, 0.0, 10.16], [-6.94, 0.48, 10.16], [-3.82, -0.48, 10.17], [-5.38, 0.0, 12.03], [-9.32, 2.92, 12.03], [-8.19, 3.4, 12.03], [-10.45, 2.44, 12.03], [-6.63, 2.92, 13.86], [-8.07, 0.0, 13.86], [-6.94, 0.48, 13.86], [-3.82, -0.48, 13.86], [-5.38, 0.0, 15.69], [-9.32, 2.92, 15.69], [-8.19, 3.4, 15.69], [-10.45, 2.44, 15.69], [-6.63, 2.92, 17.53], [-8.07, 0.0, 17.53], [-6.94, 0.48, 17.53], [-3.82, -0.48, 17.53], [-5.37, 0.01, 19.41], [-9.33, 2.93, 19.3], [-8.19, 3.38, 19.4], [-10.46, 2.47, 19.21], [-6.71, 2.87, 21.27], [-7.95, -0.09, 21.36], [-6.84, 0.45, 21.41], [-3.74, -0.51, 21.26], [-10.86, -0.11, 22.9], [-9.21, 2.79, 22.67], [-8.45, 3.42, 23.45], [-9.9, 2.14, 21.95], [-9.5, -2.91, 6.68], [-2.67, 0.01, 6.53], [-1.63, 0.66, 6.54], [-14.47, -0.65, 6.56], [-16.13, 0.0, 8.25], [-12.19, -2.92, 8.38], [-11.08, -2.42, 8.36], [-5.05, 2.42, 8.37], [-9.5, -2.92, 10.22], [-2.69, 0.0, 10.16], [-1.56, 0.48, 10.16], [-14.58, -0.48, 10.17], [-0.0, 0.0, 12.03], [-3.94, 2.92, 12.03], [-11.07, -2.44, 12.03], [-5.07, 2.44, 12.03], [-9.51, -2.92, 13.86], [-2.69, 0.0, 13.86], [-1.56, 0.48, 13.86], [-14.58, -0.48, 13.86], [-0.0, 0.0, 15.69], [-3.94, 2.92, 15.69], [-11.07, -2.44, 15.69], [-5.07, 2.44, 15.69], [-9.51, -2.92, 17.53], [-2.69, 0.0, 17.53], [-1.56, 0.48, 17.53], [-14.58, -0.48, 17.53], [-7.87, 5.81, 19.35], [-3.97, 2.93, 19.36], [-11.09, -2.45, 19.25], [-5.1, 2.46, 19.47], [-9.57, -2.98, 21.19], [-2.6, -0.06, 21.27], [-1.46, 0.39, 21.28], [-14.62, -0.51, 21.27], [-5.01, 0.08, 23.22], [-12.56, -2.51, 22.75], [-11.57, -2.21, 22.14], [-5.32, 3.0, 23.38], [-12.0, 2.93, 6.68], [-13.43, 0.01, 6.53], [-12.39, 0.66, 6.54], [-9.09, -0.65, 6.56], [-10.75, 0.0, 8.25], [-6.81, -2.92, 8.38], [-5.7, -2.42, 8.36], [-7.93, -3.42, 8.37], [-12.0, 2.92, 10.22], [-13.45, 0.0, 10.16], [-12.32, 0.48, 10.16], [-9.2, -0.48, 10.17], [-10.76, 0.0, 12.03], [-6.82, -2.92, 12.03], [-5.69, -2.44, 12.03], [-7.95, -3.4, 12.03], [-4.13, -2.92, 13.86], [-13.45, 0.0, 13.86], [-12.32, 0.48, 13.86], [-9.2, -0.48, 13.86], [-10.76, 0.0, 15.69], [-6.82, -2.92, 15.69], [-5.69, -2.44, 15.69], [-7.95, -3.4, 15.69], [-4.13, -2.92, 17.53], [-13.45, 0.0, 17.53], [-12.32, 0.48, 17.53], [-9.2, -0.48, 17.53], [-10.71, 0.02, 19.39], [-6.83, -2.92, 19.41], [-5.71, -2.41, 19.41], [-7.95, -3.43, 19.41], [-4.15, -2.91, 21.21], [-13.51, 0.02, 21.22], [-12.42, 0.57, 21.17], [-9.05, -0.63, 21.29], [-7.81, 5.75, 23.07], [-6.98, -2.74, 23.23], [-5.85, -2.3, 23.24], [-8.14, -3.21, 23.28], [-13.5, -0.99, 43.87], [-7.7, -0.62, 42.83], [-12.27, 1.83, 43.12], [-9.6, 3.98, 43.38], [-11.19, 0.29, 42.54], [-9.14, 0.94, 42.59], [-7.19, -2.29, 41.86], [-5.11, -2.68, 41.86], [-8.59, 2.38, 41.21], [-11.99, -1.05, 41.18], [-14.55, 0.84, 41.12], [-11.12, 1.78, 40.46], [-9.2, -1.09, 39.88], [-11.79, -0.58, 39.16], [-8.37, 1.89, 39.19], [-5.84, -2.06, 39.17], [-7.15, 0.27, 38.6], [-13.19, 0.77, 38.42], [-3.17, -2.17, 37.94], [-9.03, 3.22, 37.74], [-12.54, 2.36, 37.21], [-7.95, -1.04, 37.17], [-10.48, 0.84, 37.19], [-7.1, 1.79, 36.51], [-13.23, -1.12, 35.84], [-7.74, -0.56, 35.16], [-12.39, 1.87, 35.19], [-9.7, 3.78, 35.17], [-11.18, 0.27, 34.6], [-9.16, 0.77, 34.42], [-7.02, 3.67, 33.94], [-5.19, -2.62, 33.74], [-8.51, 2.36, 33.21], [-11.98, -1.04, 33.17], [-14.51, 0.84, 33.19], [-11.13, 1.79, 32.51], [-9.2, -1.12, 31.84], [-11.77, -0.56, 31.16], [-8.35, 1.87, 31.19], [-5.85, -2.05, 31.17], [-7.15, 0.27, 30.6], [-13.19, 0.77, 30.42], [-3.17, -2.17, 29.94], [-9.04, 3.21, 29.77], [-12.54, 2.37, 29.22], [-7.95, -1.04, 29.19], [-10.48, 0.84, 29.18], [-7.11, 1.8, 28.49], [-13.19, -1.15, 27.83], [-7.74, -0.54, 27.18], [-12.41, 1.91, 27.22], [-9.67, 3.78, 27.22], [-11.27, 0.25, 26.57], [-9.21, 0.65, 26.34], [-6.97, 3.8, 25.82], [-5.17, -2.56, 25.74], [-8.49, 2.44, 25.42], [-11.86, -1.08, 25.13], [-14.48, 0.84, 25.24], [-11.09, 1.95, 24.65], [-5.44, -0.99, 43.87], [-7.51, 5.22, 42.83], [-4.2, 1.83, 43.12], [-9.79, -1.86, 43.38], [-3.13, 0.29, 42.54], [-9.33, -4.9, 42.59], [-7.0, 3.55, 41.86], [-4.92, 3.16, 41.86], [-8.78, -3.46, 41.21], [-3.92, -1.05, 41.18], [-6.49, 0.84, 41.12], [-3.05, 1.78, 40.46], [-9.01, 4.75, 39.88], [-3.73, -0.58, 39.16], [-8.56, -3.95, 39.19], [-5.65, 3.78, 39.17], [-15.22, 0.27, 38.6], [-5.12, 0.77, 38.42], [-11.24, -2.17, 37.94], [-9.22, -2.62, 37.74], [-4.48, 2.36, 37.21], [-7.76, 4.8, 37.17], [-2.41, 0.84, 37.19], [-7.29, -4.05, 36.51], [-5.16, -1.12, 35.84], [-7.55, 5.28, 35.16], [-4.32, 1.87, 35.19], [-9.89, -2.05, 35.17], [-3.11, 0.27, 34.6], [-1.09, 0.77, 34.42], [-7.21, -2.17, 33.94], [-5.0, 3.22, 33.74], [-8.7, -3.47, 33.21], [-3.91, -1.04, 33.17], [-6.45, 0.84, 33.19], [-3.06, 1.79, 32.51], [-9.01, 4.72, 31.84], [-3.7, -0.56, 31.16], [-8.54, -3.97, 31.19], [-5.66, 3.78, 31.17], [-15.22, 0.27, 30.6], [-5.12, 0.77, 30.42], [-11.24, -2.17, 29.94], [-9.23, -2.62, 29.76], [-4.46, 2.35, 29.16], [-7.74, 4.78, 29.2], [-2.42, 0.83, 29.18], [-7.3, -4.04, 28.5], [-5.17, -1.11, 27.88], [-7.44, 5.26, 27.21], [-4.27, 1.91, 27.11], [-9.87, -2.08, 27.21], [-3.14, 0.22, 26.55], [-1.05, 0.62, 26.46], [-7.22, -2.05, 25.86], [-4.89, 3.25, 25.59], [-8.66, -3.52, 25.47], [-4.06, -0.97, 25.18], [-6.56, 0.92, 25.25], [-2.73, 1.67, 24.47]], "relaxed_positions_A": [[-6.62, 2.93, 6.68], [-8.05, 0.01, 6.53], [-7.01, 0.66, 6.54], [-3.71, -0.65, 6.56], [-5.37, 0.0, 8.25], [-9.31, 2.92, 8.38], [-8.2, 3.42, 8.36], [-10.43, 2.42, 8.37], [-6.62, 2.92, 10.22], [-8.07, 0.0, 10.16], [-6.94, 0.48, 10.16], [-3.82, -0.48, 10.17], [-5.38, 0.0, 12.03], [-9.32, 2.92, 12.03], [-8.19, 3.4, 12.03], [-10.45, 2.44, 12.03], [-6.63, 2.92, 13.86], [-8.07, 0.0, 13.86], [-6.94, 0.48, 13.86], [-3.82, -0.48, 13.86], [-5.38, 0.0, 15.69], [-9.32, 2.92, 15.69], [-8.19, 3.4, 15.69], [-10.45, 2.44, 15.69], [-6.63, 2.92, 17.53], [-8.07, 0.0, 17.53], [-6.94, 0.48, 17.53], [-3.82, -0.48, 17.53], [-5.38, 0.01, 19.4], [-9.33, 2.93, 19.29], [-8.19, 3.39, 19.39], [-10.46, 2.47, 19.2], [-6.71, 2.87, 21.28], [-7.94, -0.1, 21.31], [-6.83, 0.44, 21.38], [-3.74, -0.5, 21.23], [-10.86, -0.1, 22.87], [-9.21, 2.78, 22.64], [-8.44, 3.41, 23.42], [-9.9, 2.12, 21.92], [-9.5, -2.91, 6.68], [-2.67, 0.01, 6.53], [-1.63, 0.66, 6.54], [-14.47, -0.65, 6.56], [-16.13, 0.0, 8.25], [-12.19, -2.92, 8.38], [-11.08, -2.42, 8.36], [-5.05, 2.42, 8.37], [-9.5, -2.92, 10.22], [-2.69, 0.0, 10.16], [-1.56, 0.48, 10.16], [-14.58, -0.48, 10.17], [0.0, 0.0, 12.03], [-3.94, 2.92, 12.03], [-11.07, -2.44, 12.03], [-5.07, 2.44, 12.03], [-9.51, -2.92, 13.86], [-2.69, 0.0, 13.86], [-1.56, 0.48, 13.86], [-14.58, -0.48, 13.86], [0.0, 0.0, 15.69], [-3.94, 2.92, 15.69], [-11.07, -2.44, 15.69], [-5.07, 2.44, 15.69], [-9.51, -2.92, 17.53], [-2.69, 0.0, 17.53], [-1.56, 0.48, 17.53], [-14.58, -0.48, 17.53], [-7.87, 5.81, 19.34], [-3.96, 2.92, 19.34], [-11.09, -2.45, 19.24], [-5.1, 2.45, 19.46], [-9.56, -2.98, 21.19], [-2.6, -0.06, 21.24], [-1.46, 0.4, 21.25], [-14.62, -0.5, 21.25], [-5.01, 0.09, 23.2], [-12.54, -2.51, 22.72], [-11.55, -2.19, 22.12], [-5.3, 2.98, 23.35], [-12.0, 2.93, 6.68], [-13.43, 0.01, 6.53], [-12.39, 0.66, 6.54], [-9.09, -0.65, 6.56], [-10.75, 0.0, 8.25], [-6.81, -2.92, 8.38], [-5.7, -2.42, 8.36], [-7.93, -3.42, 8.37], [-12.0, 2.92, 10.22], [-13.45, 0.0, 10.16], [-12.32, 0.48, 10.16], [-9.2, -0.48, 10.17], [-10.76, 0.0, 12.03], [-6.82, -2.92, 12.03], [-5.69, -2.44, 12.03], [-7.95, -3.4, 12.03], [-4.13, -2.92, 13.86], [-13.45, 0.0, 13.86], [-12.32, 0.48, 13.86], [-9.2, -0.48, 13.86], [-10.76, 0.0, 15.69], [-6.82, -2.92, 15.69], [-5.69, -2.44, 15.69], [-7.95, -3.4, 15.69], [-4.13, -2.92, 17.53], [-13.45, 0.0, 17.53], [-12.32, 0.48, 17.53], [-9.2, -0.48, 17.53], [-10.72, 0.01, 19.38], [-6.82, -2.92, 19.4], [-5.71, -2.41, 19.4], [-7.94, -3.44, 19.39], [-4.16, -2.91, 21.22], [-13.52, 0.04, 21.19], [-12.42, 0.58, 21.14], [-9.05, -0.62, 21.23], [-7.83, 5.75, 23.06], [-6.98, -2.73, 23.21], [-5.84, -2.3, 23.23], [-8.14, -3.2, 23.27], [-13.51, -0.98, 43.85], [-7.7, -0.61, 42.81], [-12.27, 1.84, 43.11], [-9.61, 3.98, 43.36], [-11.2, 0.3, 42.52], [-9.14, 0.95, 42.58], [-7.2, -2.28, 41.85], [-5.11, -2.67, 41.84], [-8.6, 2.39, 41.19], [-11.99, -1.04, 41.17], [-14.56, 0.85, 41.11], [-11.12, 1.79, 40.44], [-9.2, -1.08, 39.87], [-11.8, -0.57, 39.14], [-8.37, 1.89, 39.17], [-5.85, -2.05, 39.16], [-7.15, 0.28, 38.58], [-13.19, 0.78, 38.4], [-3.18, -2.16, 37.92], [-9.04, 3.22, 37.72], [-12.55, 2.37, 37.2], [-7.95, -1.03, 37.15], [-10.48, 0.84, 37.17], [-7.1, 1.8, 36.49], [-13.24, -1.11, 35.83], [-7.74, -0.55, 35.15], [-12.39, 1.88, 35.18], [-9.7, 3.79, 35.16], [-11.19, 0.28, 34.59], [-9.16, 0.78, 34.41], [-7.02, 3.68, 33.92], [-5.19, -2.61, 33.73], [-8.51, 2.37, 33.2], [-11.99, -1.03, 33.15], [-14.52, 0.84, 33.17], [-11.14, 1.8, 32.49], [-9.2, -1.11, 31.83], [-11.77, -0.55, 31.15], [-8.36, 1.88, 31.18], [-5.86, -2.05, 31.16], [-7.15, 0.28, 30.59], [-13.19, 0.78, 30.41], [-3.18, -2.16, 29.92], [-9.05, 3.22, 29.75], [-12.55, 2.37, 29.19], [-7.95, -1.03, 29.17], [-10.49, 0.84, 29.17], [-7.11, 1.81, 28.47], [-13.2, -1.14, 27.82], [-7.74, -0.54, 27.17], [-12.4, 1.92, 27.19], [-9.68, 3.78, 27.2], [-11.27, 0.25, 26.54], [-9.21, 0.67, 26.35], [-6.96, 3.78, 25.81], [-5.16, -2.56, 25.72], [-8.51, 2.43, 25.39], [-11.87, -1.08, 25.11], [-14.48, 0.82, 25.21], [-11.09, 1.95, 24.62], [-5.44, -0.98, 43.85], [-7.52, 5.23, 42.81], [-4.2, 1.84, 43.11], [-9.79, -1.85, 43.36], [-3.13, 0.3, 42.52], [-9.33, -4.89, 42.58], [-7.01, 3.56, 41.85], [-4.92, 3.17, 41.84], [-8.79, -3.45, 41.19], [-3.93, -1.04, 41.17], [-6.49, 0.85, 41.11], [-3.05, 1.79, 40.44], [-9.01, 4.75, 39.87], [-3.73, -0.57, 39.14], [-8.56, -3.94, 39.17], [-5.66, 3.79, 39.16], [-15.22, 0.28, 38.58], [-5.13, 0.78, 38.4], [-11.24, -2.16, 37.92], [-9.23, -2.61, 37.72], [-4.48, 2.37, 37.2], [-7.76, 4.81, 37.15], [-2.41, 0.84, 37.17], [-7.29, -4.04, 36.49], [-5.17, -1.11, 35.83], [-7.55, 5.29, 35.15], [-4.32, 1.88, 35.18], [-9.89, -2.05, 35.16], [-3.12, 0.28, 34.59], [-1.09, 0.78, 34.41], [-7.21, -2.16, 33.92], [-5.0, 3.22, 33.73], [-8.7, -3.47, 33.2], [-3.92, -1.03, 33.15], [-6.45, 0.84, 33.17], [-3.07, 1.8, 32.49], [-9.01, 4.72, 31.83], [-3.71, -0.55, 31.15], [-8.54, -3.96, 31.18], [-5.67, 3.79, 31.16], [-15.22, 0.28, 30.59], [-5.13, 0.78, 30.41], [-11.24, -2.16, 29.92], [-9.23, -2.61, 29.74], [-4.46, 2.36, 29.15], [-7.74, 4.79, 29.19], [-2.43, 0.84, 29.17], [-7.3, -4.03, 28.48], [-5.18, -1.1, 27.86], [-7.45, 5.24, 27.2], [-4.26, 1.91, 27.08], [-9.88, -2.08, 27.19], [-3.14, 0.22, 26.53], [-1.04, 0.62, 26.46], [-7.21, -2.07, 25.85], [-4.9, 3.24, 25.57], [-8.65, -3.54, 25.47], [-4.06, -0.98, 25.15], [-6.57, 0.9, 25.22], [-2.71, 1.65, 24.44]], "largest_force_eV_per_A": 0.04}, "notes_on_the_results": {"warnings": ["The interface has rearranged, moving an atom of N in CaCN₂ by 1.3 Å. The work includes that, and another search could end elsewhere."]}, "run_times": ["structure search with the learned potential PET-MAD and D3 (240 atoms): 770 s on 16 vCPUs (Intel Xeon).", "r²SCAN+rVV10 potentials and edges of a bulk crystal in our DFT code, 2 runs (4 to 12 atoms): 5 s each on 16 vCPUs (AMD EPYC).", "HSE06 band edges of a bulk crystal in our DFT code, 2 runs (4 to 12 atoms): 8 to 12 s each on 16 vCPUs (AMD EPYC, Intel Xeon).", "r²SCAN+rVV10 relaxation of a slab in our DFT code, 3 runs (120 to 240 atoms): 187 to 305 s each on 16 vCPUs (AMD EPYC, Intel Xeon).", "r²SCAN+rVV10 single point of a slab in our DFT code, 3 runs (120 to 240 atoms): 35 to 144 s each on 16 vCPUs (AMD EPYC, Intel Xeon)."]}